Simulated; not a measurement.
{"material": "Pm-3m Ni₃Si(110) on I-42d CuAlTe₂(110)", "family": "metals on semiconductors and insulators", "design": {"substrate": "CuAlTe2", "film": "Ni3Si", "fit": 1}, "method": "One abrupt interface between two stoichiometric slabs in vacuum, at 0 K, with the film strained to the substrate. Indices are on the axes of each space group's standard setting. Each crystal was relaxed beforehand in r²SCAN+rVV10 in VASP. The learned potential PET-MAD ranked its faces and endings, and with D3 chose the arrangement, and but for magnetic metals and some other magnets set the film's thinning and inner displacements and each slab's far face, which DFT holds as they are. r²SCAN+rVV10 in our DFT code (PAW, 480 eV, dipole correction) relaxed up to 6 Å on each side of the interface, and the same atoms of each slab alone, for up to three pairs of endings. The values are those of the pair with the highest work of separation less the cost of its two cuts, which is the potential's less what the bare slabs gain in DFT. Band edges are those of the unstrained bulk crystals in HSE06, plus any spin–orbit shift from r²SCAN in VASP, lined up by the atoms' potentials in each slab's middle, and followed to the interface along any field there.", "check_against_measurements": {"summary": "The barriers were compared with published measurements on 249 pairs, whatever face was measured and with a pair's two barriers related by its measured gap, and were 0.45 eV off for electrons and 0.53 for holes (root mean square), with the largest misses on wide gaps. Their differences between two substrates under one metal beat predicting none, though for electrons only narrowly without the gaps of over 5 eV, but those between two metals on one substrate didn't: they were 0.44 eV off against 0.38, though 70% of those measured at 0.2 eV or more had the right sign. The works were compared with those of 62 pairs, mostly from liquid drops on ceramics or glass and then raised by 28% (the median by which the solid metals' calculated surface energies exceed their liquids' measured surface tensions), and were 0.76 J/m² too high on average, most of all on nitrides, SiC and diamond, and their differences were worse than predicting none (1.04 against 0.54 J/m²). The dipole is unchecked. Where two metals' barriers were calculated to differ by 0.65 eV or more, the measured difference was typically a third of that, so a ranking of metals is the calculation's, and may not hold in real contacts. The 25 electron barriers that were calculated at 0.6 eV or less, with 1.5 eV or more for holes, were 0.5 eV too low on average. About a fifth of the library was added after this comparison: most of its magnets, ordered alloys and semimetals, every crystal of over 24 atoms, and those with Pr, Nd or a noble gas. Eleven electron barriers with those metals, seven of them Cr's, were then 0.77 eV off, or 0.43 without Cr on BN, which was 2.2 eV too low. Three more were stopped unfinished.", "properties": {"electron barrier": {"bar": "missed, with an error in a change of substrate of 0.63 eV, against a bar of 0.40 and 1.31 for predicting no change", "least_change_taken_as_resolved": "0.65 eV"}, "hole barrier": {"bar": "missed, with an error in a change of substrate of 0.80 eV, against a bar of 0.40 and 1.71 for predicting no change", "least_change_taken_as_resolved": "0.8 eV"}}, "failed": {"a barrier's change between two metals on one substrate": "an error of 0.44 eV, against a bar of 0.40 and 0.38 for predicting no change", "work of separation": "an error in a change of 1.04 J/m², against a bar of 0.45 and 0.54 for predicting no change"}}, "known_limit": "Against measurements of liquid metals on crystals with a gap, this method's works of separation did worse than predicting no change. They are those of ideal, clean faces, and can be many times the measured ones, above all on diamond, SiC and nitrides. Our DFT code often warns that a k-mesh, which is shifted off Γ, lacks the crystal's symmetry. For 107 bulk crystals with that warning, the HSE06 gaps were within 0.1 eV of VASP's. Its effect on the slabs is untested.", "warnings": ["Nothing tests how far the two crystals would react in time, or whether this interface could be grown. Other faces, endings or oxygen contents can give very different values."], "substrate": {"formula": "CuAlTe2", "space_group": "I-42d", "lattice_lengths_A": [6.017, 6.017, 11.96], "face": "(110)", "cells_in_the_ending": 1, "outer_planes_before_relaxing": "CuAlTe₂, CuAlTe₂ at 2.2 Å", "on_the_relaxed_bare_face": "each element's outermost atom lies at a depth of 0.0 Å for Te, 1.0 Å for Cu and 1.1 Å for Al", "hse06_gap_eV": 2.11, "r2scan_rvv10_gap_without_spin_orbit_coupling_eV": 1.69, "spin_orbit_coupling_included": true, "bare_ionisation_energy_eV": 5.32, "bare_electron_affinity_eV": 3.21}, "film": {"formula": "Ni3Si", "space_group": "Pm-3m", "lattice_lengths_A": [3.458, 3.458, 3.458], "face": "(110)", "cells_in_the_ending": 1, "outer_planes_before_relaxing": "Ni₂, NiSi at 1.2 Å, Ni₂ at 2.4 Å", "on_the_relaxed_bare_face": "each element's outermost atom lies at a depth of 0.0 Å for Ni and 1.1 Å for Si", "note": "The lattice lengths are the unstrained crystal's, and the bare levels the strained film's.", "bare_work_function_eV": 4.45}, "fit": "6 cells of Ni₃Si(110) on 2 of CuAlTe₂(110), with [1-12] along [1-10], in 101.8 Å² and 192 atoms; the film is strained by +0.5% and −0.1% in the plane and +0.1% along its normal", "values": {"electron_barrier_eV": 1.29, "hole_barrier_eV": 0.82, "work_of_separation_J_per_m2": 2.49, "shortest_distance_across_A": 2.34, "interface_dipole_eV": -0.05}, "standard_errors": {}, "definitions": {"electron_barrier_eV": "The substrate's conduction edge less the Fermi level.", "hole_barrier_eV": "The Fermi level less the substrate's valence edge.", "work_of_separation_J_per_m2": "The energy to part the interface into two relaxed slabs, with the film still strained.", "shortest_distance_across_A": "The shortest distance between an atom of the substrate and one of the film.", "interface_dipole_eV": "How far joining raises the film's levels against the substrate's, from where a common vacuum level puts them."}, "search": ["the learned potential PET-MAD, with D3's dispersion, relaxed 64 placings of 3 pairs of endings, and has a work of separation of 2.49 J/m² for this one", "CuAlTe₂ ends, before relaxing and in one cell of its face, in CuAlTe₂, CuAlTe₂ at 2.2 Å", "Ni₃Si ends, before relaxing and in one cell of its face, in Ni₂, NiSi at 1.2 Å, Ni₂ at 2.4 Å"], "other_endings": ["in the same DFT with Ni₃Si ending in Ni, NiSi at 1.2 Å, Ni₂ at 2.4 Å (the cut goes through a plane of Ni₂, and leaves it partly filled, with Ni), which ranks 0.83 J/m² behind: electron barrier 1.53 eV, hole barrier 0.58 eV, dipole −0.77 eV and work of separation 1.92 J/m², with a bare work function of 3.97 eV for Ni₃Si and Ni–Al nearest across (its joined cell's furthest atom, of Al, moved 1.87 Å; less sure, for a rearranged joined cell)", "in the same DFT with Ni₃Si ending in NiSi, Ni₂ at 1.2 Å, NiSi at 2.4 Å, which ranks 1.09 J/m² behind: electron barrier 1.16 eV, hole barrier 0.95 eV, dipole +0.32 eV and work of separation 1.40 J/m², with a bare work function of 4.69 eV for Ni₃Si and Ni–Al nearest across (its joined cell's furthest atom, of Al, moved 0.99 Å)"], "bonding": "shortest distance across 2.34 Å (Ni–Al, the film's atom first); contacts within 1.17 times their covalent radii and 0.7 Å of both atoms' shortest: Ni–Al 8.8 per nm² at 2.34–2.66 Å, Si–Cu 1.0 per nm² at 2.46 Å, Ni–Cu 8.8 per nm² at 2.49–2.56 Å, Ni–Te 17.7 per nm² at 2.51–2.84 Å, Si–Al 1.0 per nm² at 2.57 Å", "structure": {"cell_A": [[4.933, 6.934, 0.0], [-9.745, 6.934, 0.0], [0.0, 0.0, 43.2]], "symbols": "Te Cu Al Te Te Cu Al Te Te Cu Al Te Te Cu Al Te Te Cu Al Te Te Cu Al Te Te Cu Al Te Te Cu Al Te Te Cu Al Te Te Cu Al Te Te Cu Al Te Te Cu Al Te Te Cu Al Te Te Cu Al Te Te Cu Al Te Te Cu Al Te Te Cu Al Te Te Cu Al Te Ni Si Ni Ni Ni Si Ni Ni Ni Si Ni Ni Ni Si Ni Ni Ni Si Ni Ni Ni Si Ni Ni Ni Si Ni Ni Ni Si Ni Ni Ni Si Ni Ni Ni Si Ni Ni Ni Si Ni Ni Ni Si Ni Ni Ni Si Ni Ni Ni Si Ni Ni Ni Si Ni Ni Ni Si Ni Ni Ni Si Ni Ni Ni Si Ni Ni Ni Si Ni Ni Ni Si Ni Ni Ni Si Ni Ni Ni Si Ni Ni Ni Si Ni Ni Ni Si Ni Ni Ni Si Ni Ni Ni Si Ni Ni Ni Si Ni Ni Ni Si Ni Ni Ni Si Ni Ni Ni Si Ni Ni", "substrate_atoms": 72, "positions_from_the_learned_potential_A": [[2.34, 6.09, 7.02], [-2.81, 7.24, 7.72], [1.87, 3.65, 7.81], [-0.09, 2.57, 6.68], [-1.19, 6.0, 9.19], [-0.84, 3.4, 8.97], [1.24, 7.01, 9.18], [-5.91, 9.62, 9.21], [0.06, 2.6, 11.27], [-7.25, 10.41, 11.25], [-2.42, 6.9, 11.31], [2.44, 6.05, 11.34], [-6.08, 9.5, 13.39], [1.26, 6.93, 13.43], [-1.2, 3.47, 13.43], [-1.17, 6.1, 13.47], [2.5, 6.1, 15.52], [-2.41, 6.93, 15.56], [-7.28, 10.4, 15.56], [-0.01, 2.57, 15.6], [-1.21, 6.04, 17.65], [-1.2, 3.47, 17.68], [1.26, 6.93, 17.68], [-6.04, 9.56, 17.72], [0.05, 2.62, 19.75], [2.46, 3.47, 19.8], [-2.39, 6.94, 19.82], [2.48, 6.02, 19.83], [-6.13, 9.54, 21.91], [1.29, 6.95, 21.88], [-1.3, 3.49, 21.79], [-1.14, 6.11, 22.0], [2.45, 6.34, 24.1], [-4.64, 13.23, 24.35], [-6.87, 9.73, 24.47], [-0.04, 2.84, 24.01], [-5.0, 6.09, 7.02], [-0.4, 0.31, 7.72], [-0.53, 10.58, 7.81], [-2.5, 9.5, 6.68], [-3.59, 12.93, 9.19], [-3.25, 10.33, 8.97], [-6.09, 7.01, 9.18], [-3.5, 2.68, 9.21], [-2.35, 9.53, 11.27], [-4.85, 3.47, 11.25], [-4.82, 13.83, 11.31], [-4.9, 6.05, 11.34], [1.26, 9.5, 13.39], [-6.08, 6.93, 13.43], [-3.61, 10.4, 13.43], [-8.51, 6.1, 13.47], [-4.84, 6.1, 15.52], [-9.75, 6.93, 15.56], [0.06, 10.4, 15.56], [-2.41, 9.5, 15.6], [-3.62, 12.97, 17.65], [-3.61, 10.4, 17.68], [-6.08, 6.93, 17.68], [-3.63, 2.63, 17.72], [-2.39, 9.56, 19.77], [0.02, 10.41, 19.77], [-9.73, 6.93, 19.82], [-4.85, 6.03, 19.82], [1.21, 9.52, 21.85], [-6.07, 6.98, 21.84], [-3.68, 10.42, 21.87], [-8.49, 6.11, 22.02], [-4.91, 6.33, 24.06], [-2.18, 6.28, 24.36], [0.55, 9.74, 24.4], [-2.41, 9.75, 24.1], [2.56, 6.29, 36.52], [-4.74, 13.23, 36.43], [-8.44, 8.03, 35.42], [-1.13, 1.09, 35.42], [-4.73, 13.23, 34.11], [2.57, 6.29, 34.17], [-1.14, 1.09, 32.94], [-8.43, 8.02, 32.94], [2.57, 6.29, 31.72], [-4.73, 13.22, 31.72], [-8.43, 8.02, 30.51], [-1.14, 1.09, 30.5], [-4.74, 13.24, 29.28], [2.57, 6.29, 29.29], [-1.13, 1.11, 28.06], [-8.43, 8.03, 28.07], [2.57, 6.29, 26.93], [-4.68, 13.26, 26.8], [-8.43, 8.14, 25.61], [-1.12, 1.13, 25.61], [-2.31, 9.76, 36.52], [0.14, 9.76, 36.43], [-3.57, 4.56, 35.42], [-6.0, 4.56, 35.42], [0.14, 9.76, 34.11], [-2.3, 9.76, 34.17], [-6.01, 4.56, 32.94], [-3.55, 4.56, 32.94], [-2.31, 9.76, 31.72], [0.14, 9.76, 31.72], [-3.56, 4.56, 30.52], [-6.02, 4.55, 30.51], [0.14, 9.77, 29.31], [-2.31, 9.76, 29.29], [-6.01, 4.57, 28.06], [-3.56, 4.58, 28.1], [-2.33, 9.75, 26.95], [0.15, 9.78, 26.93], [-3.58, 4.65, 25.65], [-5.99, 4.51, 25.56], [-2.35, 2.83, 36.52], [0.1, 2.83, 36.43], [1.32, 4.56, 35.42], [-1.11, 4.56, 35.42], [0.1, 2.82, 34.11], [-2.34, 2.83, 34.17], [-1.12, 4.56, 32.94], [1.34, 4.56, 32.94], [-2.35, 2.82, 31.72], [0.1, 2.82, 31.72], [1.34, 4.57, 30.5], [-1.11, 4.56, 30.52], [0.11, 2.82, 29.32], [-2.35, 2.82, 29.28], [-1.13, 4.53, 28.1], [1.31, 4.55, 28.04], [-2.43, 2.84, 26.85], [0.09, 2.82, 26.96], [1.36, 4.53, 25.54], [-1.06, 4.47, 25.68], [-7.22, 6.29, 36.52], [-4.78, 6.29, 36.43], [-3.55, 8.03, 35.42], [-5.98, 8.03, 35.42], [-4.77, 6.29, 34.11], [-7.22, 6.29, 34.17], [-5.99, 8.02, 32.94], [-3.53, 8.02, 32.94], [-7.22, 6.29, 31.72], [-4.77, 6.29, 31.72], [-3.54, 8.03, 30.51], [-5.98, 8.03, 30.53], [-4.78, 6.29, 29.33], [-7.23, 6.29, 29.28], [-6.0, 8.0, 28.12], [-3.55, 8.0, 28.07], [-7.26, 6.28, 26.85], [-4.77, 6.28, 26.96], [-3.54, 8.01, 25.61], [-5.96, 7.94, 25.7], [-2.33, 6.29, 36.52], [0.12, 6.29, 36.43], [1.34, 8.03, 35.42], [-1.09, 8.03, 35.42], [0.12, 6.29, 34.11], [-2.32, 6.29, 34.17], [-1.1, 8.02, 32.94], [1.36, 8.02, 32.94], [-2.33, 6.29, 31.72], [0.12, 6.29, 31.72], [1.34, 8.02, 30.52], [-1.1, 8.02, 30.51], [0.11, 6.28, 29.27], [-2.32, 6.3, 29.29], [-1.08, 8.03, 28.08], [1.35, 8.02, 28.11], [-2.26, 6.29, 26.86], [0.08, 6.27, 26.76], [1.34, 7.94, 25.7], [-1.04, 8.13, 25.63], [-7.2, 9.76, 36.52], [-4.76, 9.76, 36.43], [-3.53, 11.49, 35.42], [-5.96, 11.49, 35.42], [-4.75, 9.76, 34.11], [-7.2, 9.76, 34.17], [-5.97, 11.49, 32.94], [-3.51, 11.49, 32.94], [-7.2, 9.76, 31.72], [-4.75, 9.76, 31.72], [-3.53, 11.49, 30.51], [-5.96, 11.49, 30.51], [-4.75, 9.75, 29.27], [-7.19, 9.77, 29.3], [-5.96, 11.49, 28.09], [-3.53, 11.51, 28.09], [-7.15, 9.76, 26.88], [-4.78, 9.75, 26.77], [-3.54, 11.42, 25.67], [-5.95, 11.56, 25.66]], "relaxed_positions_A": [[2.34, 6.09, 7.02], [-2.81, 7.24, 7.72], [1.87, 3.65, 7.81], [-0.09, 2.57, 6.68], [-1.19, 6.0, 9.19], [-0.84, 3.4, 8.97], [1.24, 7.01, 9.18], [-5.91, 9.62, 9.21], [0.06, 2.6, 11.27], [-7.25, 10.41, 11.25], [-2.42, 6.9, 11.31], [2.44, 6.05, 11.34], [-6.08, 9.5, 13.39], [1.26, 6.93, 13.43], [-1.2, 3.47, 13.43], [-1.17, 6.1, 13.47], [2.5, 6.1, 15.52], [-2.41, 6.93, 15.56], [-7.28, 10.4, 15.56], [-0.01, 2.57, 15.6], [-1.21, 6.04, 17.65], [-1.2, 3.47, 17.68], [1.26, 6.93, 17.68], [-6.04, 9.56, 17.72], [0.05, 2.63, 19.73], [2.46, 3.46, 19.79], [-2.38, 6.94, 19.84], [2.49, 6.01, 19.83], [-6.12, 9.54, 21.9], [1.32, 6.95, 21.86], [-1.29, 3.5, 21.8], [-1.12, 6.13, 22.03], [2.44, 6.35, 24.13], [-4.66, 13.2, 24.36], [-6.79, 9.71, 24.5], [-0.02, 2.84, 24.06], [-5.0, 6.09, 7.02], [-0.4, 0.31, 7.72], [-0.53, 10.58, 7.81], [-2.5, 9.5, 6.68], [-3.59, 12.93, 9.19], [-3.25, 10.33, 8.97], [-6.09, 7.01, 9.18], [-3.5, 2.68, 9.21], [-2.35, 9.53, 11.27], [-4.85, 3.47, 11.25], [-4.82, 13.83, 11.31], [-4.9, 6.05, 11.34], [1.26, 9.5, 13.39], [-6.08, 6.93, 13.43], [-3.61, 10.4, 13.43], [-8.51, 6.1, 13.47], [-4.84, 6.1, 15.52], [-9.75, 6.93, 15.56], [0.06, 10.4, 15.56], [-2.41, 9.5, 15.6], [-3.62, 12.97, 17.65], [-3.61, 10.4, 17.68], [-6.08, 6.93, 17.68], [-3.63, 2.63, 17.72], [-2.38, 9.57, 19.75], [0.02, 10.41, 19.76], [-9.72, 6.94, 19.83], [-4.85, 6.02, 19.82], [1.21, 9.52, 21.84], [-6.05, 6.99, 21.82], [-3.67, 10.44, 21.87], [-8.47, 6.14, 22.03], [-4.89, 6.35, 24.09], [-2.16, 6.26, 24.39], [0.56, 9.72, 24.42], [-2.42, 9.79, 24.14], [2.55, 6.29, 36.57], [-4.75, 13.22, 36.47], [-8.46, 8.02, 35.46], [-1.14, 1.09, 35.46], [-4.75, 13.22, 34.16], [2.55, 6.29, 34.21], [-1.15, 1.09, 32.98], [-8.44, 8.02, 32.99], [2.55, 6.29, 31.77], [-4.75, 13.22, 31.77], [-8.44, 8.02, 30.55], [-1.16, 1.09, 30.54], [-4.75, 13.23, 29.31], [2.55, 6.28, 29.32], [-1.14, 1.11, 28.08], [-8.44, 8.03, 28.1], [2.56, 6.29, 26.96], [-4.7, 13.26, 26.82], [-8.44, 8.13, 25.63], [-1.14, 1.15, 25.62], [-2.32, 9.76, 36.57], [0.12, 9.76, 36.47], [-3.59, 4.56, 35.46], [-6.01, 4.56, 35.46], [0.13, 9.76, 34.16], [-2.32, 9.76, 34.21], [-6.02, 4.56, 32.98], [-3.57, 4.56, 32.99], [-2.32, 9.76, 31.77], [0.13, 9.76, 31.77], [-3.57, 4.55, 30.56], [-6.03, 4.55, 30.54], [0.12, 9.76, 29.34], [-2.33, 9.75, 29.33], [-6.01, 4.57, 28.08], [-3.57, 4.58, 28.14], [-2.33, 9.75, 26.97], [0.14, 9.78, 26.95], [-3.59, 4.66, 25.67], [-6.0, 4.53, 25.59], [-2.36, 2.82, 36.57], [0.08, 2.82, 36.47], [1.31, 4.56, 35.46], [-1.12, 4.56, 35.46], [0.09, 2.82, 34.16], [-2.36, 2.82, 34.21], [-1.13, 4.56, 32.98], [1.32, 4.56, 32.99], [-2.36, 2.82, 31.77], [0.09, 2.82, 31.77], [1.33, 4.56, 30.53], [-1.12, 4.56, 30.56], [0.09, 2.82, 29.35], [-2.36, 2.81, 29.3], [-1.14, 4.54, 28.14], [1.29, 4.55, 28.05], [-2.44, 2.84, 26.86], [0.08, 2.81, 26.99], [1.35, 4.52, 25.56], [-1.08, 4.46, 25.71], [-7.23, 6.29, 36.57], [-4.79, 6.29, 36.47], [-3.57, 8.02, 35.46], [-5.99, 8.02, 35.46], [-4.79, 6.29, 34.16], [-7.23, 6.29, 34.21], [-6.0, 8.02, 32.98], [-3.55, 8.02, 32.99], [-7.23, 6.29, 31.77], [-4.79, 6.29, 31.77], [-3.54, 8.03, 30.54], [-5.99, 8.03, 30.58], [-4.79, 6.29, 29.37], [-7.24, 6.28, 29.31], [-6.01, 8.01, 28.17], [-3.58, 8.01, 28.08], [-7.27, 6.28, 26.89], [-4.78, 6.27, 27.0], [-3.52, 8.02, 25.62], [-5.96, 7.9, 25.76], [-2.34, 6.29, 36.57], [0.1, 6.29, 36.47], [1.33, 8.02, 35.46], [-1.1, 8.02, 35.46], [0.11, 6.29, 34.16], [-2.34, 6.29, 34.21], [-1.11, 8.02, 32.98], [1.35, 8.02, 32.99], [-2.34, 6.29, 31.77], [0.11, 6.29, 31.77], [1.33, 8.02, 30.56], [-1.11, 8.02, 30.54], [0.11, 6.28, 29.31], [-2.34, 6.3, 29.31], [-1.09, 8.02, 28.1], [1.33, 8.02, 28.14], [-2.28, 6.29, 26.88], [0.06, 6.27, 26.77], [1.35, 7.95, 25.73], [-1.04, 8.13, 25.66], [-7.21, 9.76, 36.57], [-4.77, 9.76, 36.47], [-3.55, 11.49, 35.46], [-5.97, 11.49, 35.46], [-4.77, 9.76, 34.16], [-7.21, 9.76, 34.21], [-5.98, 11.49, 32.98], [-3.53, 11.49, 32.99], [-7.21, 9.76, 31.77], [-4.77, 9.76, 31.77], [-3.54, 11.5, 30.55], [-5.97, 11.49, 30.55], [-4.76, 9.75, 29.32], [-7.21, 9.77, 29.32], [-5.96, 11.49, 28.12], [-3.55, 11.49, 28.13], [-7.16, 9.75, 26.9], [-4.79, 9.74, 26.79], [-3.54, 11.44, 25.72], [-5.96, 11.55, 25.69]], "largest_force_eV_per_A": 0.016}, "run_times": ["structure search with the learned potential PET-MAD and D3 (192 atoms): 453 s on 16 vCPUs (AMD EPYC).", "r²SCAN+rVV10 potentials and edges of a bulk crystal in our DFT code (8 atoms): 8 s on 16 vCPUs (AMD EPYC).", "HSE06 band edges of a bulk crystal in our DFT code (8 atoms): 17 s on 16 vCPUs (AMD EPYC).", "r²SCAN+rVV10 relaxation of a slab in our DFT code, 7 runs (72 to 192 atoms): 64 to 1,041 s each on 16 vCPUs (AMD EPYC, Intel Xeon).", "r²SCAN+rVV10 single point of a slab in our DFT code, 3 runs (192 atoms): 420 to 509 s each on 60 vCPUs (AMD EPYC, Intel Xeon).", "r²SCAN+rVV10 single point of a slab in our DFT code, 4 runs (72 to 120 atoms): 98 to 265 s each on 16 vCPUs (AMD EPYC, Intel Xeon)."]}